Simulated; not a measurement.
{"material": "Fm-3m ZrO₂(110) on Pnnm OsP₂(010)", "family": "junctions of semiconductors and insulators", "design": {"substrate": "OsP2", "film": "ZrO2 Fm-3m", "fit": 1}, "method": "One abrupt interface between two stoichiometric slabs in vacuum, at 0 K, with the film strained to the substrate. Indices are on the axes of each space group's standard setting. Each crystal was relaxed beforehand in r²SCAN+rVV10 in VASP. The learned potential PET-MAD ranked its faces and endings, and with D3 chose the arrangement, and but for magnetic metals and some other magnets set the film's thinning and inner displacements and each slab's far face, which DFT holds as they are. r²SCAN+rVV10 in our DFT code (PAW, 480 eV, dipole correction) relaxed up to 6 Å on each side of the interface, and the same atoms of each slab alone, for up to three pairs of endings. The values are those of the pair with the highest work of separation less the cost of its two cuts, which is the potential's less what the bare slabs gain in DFT. Band edges are those of the unstrained bulk crystals in HSE06, plus any spin–orbit shift from r²SCAN in VASP, lined up by the atoms' potentials in each slab's middle, and followed to the interface along any field there.", "check_against_measurements": {"summary": "The valence offsets were compared with published measurements on 103 pairs, whatever face was measured, and the conduction offsets on 40, many of them derived from measured gaps. They were 0.91 and 0.93 eV off (root mean square). Half of the valence offsets were within 0.38 eV, but 19 missed by over 1 eV, and the worst by 3.9 eV. Sorted afterwards, those with a face that is said to be made neutral by a partly filled plane, or with a warning of a field, did no better than predicting no change, and those with a gap of over 6 eV were about 1.2 eV off. The work and the dipole are unchecked. About a fifth of the library was added after this comparison: most of its magnets, ordered alloys and semimetals, every crystal of over 24 atoms, and those with Pr, Nd or a noble gas.", "properties": {"valence offset": {"bar": "missed, with a mean error in a change of 0.92 eV, against a bar of 0.35 and 1.76 for predicting no change", "least_change_taken_as_resolved": "0.95 eV"}, "conduction offset": {"bar": "missed, with a mean error in a change of 0.70 eV, against a bar of 0.35 and 1.42 for predicting no change", "least_change_taken_as_resolved": "0.95 eV"}}}, "known_limit": "Our DFT code often warns that a k-mesh, which is shifted off Γ, lacks the crystal's symmetry. For 107 bulk crystals with that warning, the HSE06 gaps were within 0.1 eV of VASP's. Its effect on the slabs is untested.", "warnings": ["Nothing tests how far the two crystals would react in time, or whether this interface could be grown. Other faces, endings or oxygen contents can give very different values."], "substrate": {"formula": "OsP2", "space_group": "Pnnm", "lattice_lengths_A": [5.088, 5.895, 2.931], "face": "(010)", "cells_in_the_ending": 1, "outer_planes_before_relaxing": "P, Os at 0.7 Å, P at 1.5 Å, P at 2.9 Å", "on_the_relaxed_bare_face": "each element's outermost atom lies at a depth of 0.0 Å for P and 0.9 Å for Os", "hse06_gap_eV": 1.38, "r2scan_rvv10_gap_without_spin_orbit_coupling_eV": 0.92, "spin_orbit_coupling_included": true, "bare_ionisation_energy_eV": 6.28, "bare_electron_affinity_eV": 4.9}, "film": {"formula": "ZrO2", "space_group": "Fm-3m", "lattice_lengths_A": [5.081, 5.081, 5.081], "face": "(110)", "cells_in_the_ending": 1, "outer_planes_before_relaxing": "ZrO₂, ZrO₂ at 1.8 Å", "on_the_relaxed_bare_face": "each element's outermost atom lies at a depth of 0.0 Å for O and 0.3 Å for Zr", "note": "The lattice lengths are the unstrained crystal's, and the bare levels the strained film's.", "hse06_gap_eV": 5.0, "r2scan_rvv10_gap_without_spin_orbit_coupling_eV": 3.89, "spin_orbit_coupling_included": true, "bare_ionisation_energy_eV": 6.44, "bare_electron_affinity_eV": 1.44}, "fit": "4 cells of ZrO₂(110) on 5 of OsP₂(010), with [001] along [100], in 74.6 Å² and 252 atoms; the film is strained by +2.0% and +0.1% in the plane and −1.0% along its normal", "values": {"valence_offset_eV": -2.57, "conduction_offset_eV": 1.04, "work_of_separation_J_per_m2": 1.4, "shortest_distance_across_A": 1.59, "interface_dipole_eV": -2.41, "alignment": "straddling (type I), with the lower conduction edge in OsP₂ and the higher valence edge in OsP₂"}, "standard_errors": {}, "definitions": {"valence_offset_eV": "The film's valence edge less the substrate's.", "conduction_offset_eV": "The film's conduction edge less the substrate's.", "work_of_separation_J_per_m2": "The energy to part the interface into two relaxed slabs, with the film still strained.", "shortest_distance_across_A": "The shortest distance between an atom of the substrate and one of the film.", "interface_dipole_eV": "How far joining raises the film's levels against the substrate's, from where a common vacuum level puts them."}, "search": ["the learned potential PET-MAD, with D3's dispersion, relaxed 32 placings, and has a work of separation of 2.09 J/m² for this one", "OsP₂ ends, before relaxing and in one cell of its face, in P, Os at 0.7 Å, P at 1.5 Å, P at 2.9 Å", "ZrO₂ ends, before relaxing and in one cell of its face, in ZrO₂, ZrO₂ at 1.8 Å"], "other_endings": [], "bonding": "shortest distance across 1.59 Å (O–P, the film's atom first); contacts within 1.17 times their covalent radii and 0.7 Å of both atoms' shortest: O–P 4.0 per nm² at 1.59–1.61 Å, O–Os 1.3 per nm² at 2.23 Å, Zr–P 4.0 per nm² at 2.73–3.00 Å, Zr–Os 5.4 per nm² at 2.87–3.17 Å", "structure": {"cell_A": [[0.0, 5.088, 0.0], [-14.656, 0.0, 0.0], [0.0, 0.0, 56.0]], "symbols": "P Os P P Os P P Os P P Os P P Os P P Os P P Os P P Os P P Os P P Os P P Os P P Os P P Os P P Os P P Os P P Os P P Os P P Os P P Os P P Os P P Os P P Os P P Os P P Os P P Os P P Os P P Os P P Os P P Os P P Os P P Os P P Os P P Os P P Os P P Os P P Os P P Os P P Os P P Os P P Os P Zr O O Zr O O Zr O O Zr O O Zr O O Zr O O Zr O O Zr O O Zr O O Zr O O Zr O O Zr O O Zr O O Zr O O Zr O O Zr O O Zr O O Zr O O Zr O O Zr O O Zr O O Zr O O Zr O O Zr O O Zr O O Zr O O Zr O O Zr O O Zr O O Zr O O Zr O O Zr O O Zr O O Zr O O Zr O O Zr O O Zr O O Zr O O Zr O O Zr O O Zr O O Zr O O Zr O O Zr O O", "substrate_atoms": 120, "positions_from_the_learned_potential_A": [[-11.73, 4.27, 7.19], [-10.26, 2.61, 8.05], [-11.72, 0.87, 8.68], [-10.26, 3.37, 10.14], [-11.72, 0.0, 10.9], [-10.26, 1.69, 11.63], [-11.72, 4.26, 13.08], [-10.26, 2.54, 13.83], [-11.72, 0.83, 14.58], [-10.26, 3.37, 16.03], [-11.72, 0.0, 16.78], [-10.26, 1.72, 17.53], [-11.72, 4.26, 18.98], [-10.26, 2.54, 19.73], [-11.72, 0.83, 20.47], [-10.26, 3.37, 21.93], [-11.72, 0.0, 22.67], [-10.26, 1.72, 23.42], [-11.72, 4.27, 24.89], [-10.27, 2.56, 25.63], [-11.73, 0.83, 26.4], [-10.26, 3.44, 27.79], [-11.73, 0.13, 28.6], [-10.19, 1.82, 29.23], [-8.79, 4.27, 7.19], [-7.33, 2.61, 8.05], [-8.79, 0.87, 8.68], [-7.33, 3.37, 10.14], [-8.79, 0.0, 10.9], [-7.33, 1.69, 11.63], [-8.79, 4.26, 13.08], [-7.33, 2.54, 13.83], [-8.79, 0.83, 14.58], [-7.33, 3.37, 16.03], [-8.79, 0.0, 16.78], [-7.33, 1.72, 17.53], [-8.79, 4.26, 18.98], [-7.33, 2.54, 19.73], [-8.79, 0.83, 20.47], [-7.33, 3.37, 21.93], [-8.79, 0.0, 22.67], [-7.33, 1.72, 23.42], [-8.79, 4.25, 24.88], [-7.33, 2.54, 25.62], [-8.82, 0.82, 26.38], [-7.31, 3.43, 27.79], [-8.76, 0.07, 28.55], [-7.3, 1.71, 29.14], [-5.86, 4.27, 7.19], [-4.4, 2.61, 8.05], [-5.86, 0.87, 8.68], [-4.4, 3.37, 10.14], [-5.86, 0.0, 10.9], [-4.39, 1.69, 11.63], [-5.86, 4.26, 13.08], [-4.4, 2.54, 13.83], [-5.86, 0.83, 14.58], [-4.4, 3.37, 16.03], [-5.86, 0.0, 16.78], [-4.4, 1.72, 17.53], [-5.86, 4.26, 18.98], [-4.4, 2.54, 19.73], [-5.86, 0.83, 20.47], [-4.4, 3.37, 21.93], [-5.86, 0.0, 22.67], [-4.4, 1.72, 23.42], [-5.87, 4.25, 24.86], [-4.4, 2.54, 25.61], [-5.86, 0.83, 26.33], [-4.4, 3.41, 27.81], [-5.86, 0.03, 28.51], [-4.4, 1.68, 29.2], [-2.93, 4.27, 7.19], [-1.47, 2.61, 8.05], [-2.93, 0.87, 8.68], [-1.46, 3.37, 10.14], [-2.93, 0.0, 10.9], [-1.46, 1.69, 11.63], [-2.93, 4.26, 13.08], [-1.47, 2.54, 13.83], [-2.93, 0.83, 14.58], [-1.47, 3.37, 16.03], [-2.93, 0.0, 16.78], [-1.47, 1.72, 17.53], [-2.93, 4.26, 18.98], [-1.47, 2.54, 19.73], [-2.93, 0.83, 20.47], [-1.47, 3.37, 21.93], [-2.93, 0.0, 22.67], [-1.47, 1.72, 23.42], [-2.93, 4.24, 24.86], [-1.47, 2.54, 25.62], [-2.93, 0.83, 26.33], [-1.49, 3.44, 27.79], [-2.94, 0.04, 28.51], [-1.5, 1.71, 29.13], [-0.0, 4.27, 7.19], [-13.19, 2.61, 8.05], [-14.66, 0.87, 8.68], [-13.19, 3.37, 10.14], [-14.66, 0.0, 10.9], [-13.19, 1.69, 11.63], [0.0, 4.26, 13.08], [-13.19, 2.54, 13.83], [0.0, 0.83, 14.58], [-13.19, 3.37, 16.03], [0.0, 0.0, 16.78], [-13.19, 1.72, 17.53], [0.0, 4.26, 18.98], [-13.19, 2.54, 19.73], [0.0, 0.83, 20.47], [-13.19, 3.37, 21.93], [0.0, 0.0, 22.67], [-13.19, 1.72, 23.42], [-14.65, 4.25, 24.88], [-13.19, 2.56, 25.63], [-14.63, 0.82, 26.38], [-13.19, 3.44, 27.79], [-0.04, 0.07, 28.55], [-13.26, 1.83, 29.24], [-2.56, 3.78, 48.55], [-4.39, 5.01, 48.81], [-4.39, 2.58, 48.81], [-4.39, 1.24, 47.18], [-2.56, 2.49, 47.0], [-2.56, 5.07, 47.0], [-2.56, 3.79, 45.16], [-4.39, 5.05, 45.23], [-4.39, 2.53, 45.23], [-4.39, 1.24, 43.46], [-2.56, 2.51, 43.46], [-2.56, 5.07, 43.46], [-2.56, 3.79, 41.68], [-4.39, 5.05, 41.68], [-4.39, 2.52, 41.68], [-4.39, 1.24, 39.91], [-2.56, 2.51, 39.91], [-2.56, 5.07, 39.91], [-2.56, 3.79, 38.13], [-4.39, 5.05, 38.13], [-4.39, 2.52, 38.13], [-4.39, 1.24, 36.35], [-2.56, 2.51, 36.35], [-2.56, 5.07, 36.35], [-2.56, 3.76, 34.62], [-4.39, 5.02, 34.51], [-4.39, 2.5, 34.63], [-4.38, 1.29, 32.83], [-2.68, 2.7, 32.77], [-2.46, 0.2, 32.82], [-2.55, 4.03, 31.12], [-4.39, 4.79, 31.52], [-4.41, 2.35, 30.67], [-6.22, 3.78, 48.55], [-8.05, 5.01, 48.81], [-8.05, 2.58, 48.81], [-8.05, 1.24, 47.18], [-6.22, 2.49, 47.0], [-6.22, 5.07, 47.0], [-6.22, 3.79, 45.16], [-8.05, 5.05, 45.23], [-8.05, 2.53, 45.23], [-8.05, 1.24, 43.46], [-6.22, 2.51, 43.46], [-6.22, 5.07, 43.46], [-6.22, 3.79, 41.68], [-8.05, 5.05, 41.68], [-8.05, 2.52, 41.68], [-8.05, 1.24, 39.91], [-6.22, 2.51, 39.91], [-6.22, 5.07, 39.91], [-6.22, 3.79, 38.13], [-8.05, 5.05, 38.13], [-8.05, 2.52, 38.13], [-8.05, 1.24, 36.35], [-6.22, 2.51, 36.35], [-6.22, 5.07, 36.35], [-6.2, 3.76, 34.62], [-8.09, 4.96, 34.54], [-8.0, 2.41, 34.59], [-8.07, 1.21, 32.82], [-6.12, 2.67, 32.78], [-6.31, 0.17, 32.83], [-6.23, 4.01, 31.12], [-8.18, 4.8, 31.04], [-7.38, 2.24, 30.64], [-9.88, 3.78, 48.55], [-11.72, 5.01, 48.81], [-11.72, 2.58, 48.81], [-11.72, 1.24, 47.18], [-9.88, 2.49, 47.0], [-9.88, 5.07, 47.0], [-9.89, 3.79, 45.16], [-11.72, 5.05, 45.23], [-11.72, 2.53, 45.23], [-11.72, 1.24, 43.46], [-9.89, 2.51, 43.46], [-9.89, 5.07, 43.46], [-9.89, 3.79, 41.68], [-11.72, 5.05, 41.68], [-11.72, 2.52, 41.68], [-11.72, 1.24, 39.91], [-9.89, 2.51, 39.91], [-9.89, 5.07, 39.91], [-9.89, 3.79, 38.13], [-11.72, 5.05, 38.13], [-11.72, 2.52, 38.13], [-11.72, 1.24, 36.35], [-9.89, 2.51, 36.35], [-9.89, 5.07, 36.35], [-9.86, 3.79, 34.62], [-11.71, 4.92, 34.63], [-11.72, 2.43, 34.47], [-11.66, 1.21, 32.82], [-9.5, 2.7, 32.66], [-9.94, 0.12, 32.84], [-10.04, 3.87, 31.04], [-11.69, 0.05, 30.89], [-11.75, 2.8, 31.62], [-13.55, 3.78, 48.55], [-0.73, 5.01, 48.81], [-0.73, 2.58, 48.81], [-0.72, 1.24, 47.18], [-13.55, 2.49, 47.0], [-13.55, 5.07, 47.0], [-13.55, 3.79, 45.16], [-0.72, 5.05, 45.23], [-0.72, 2.53, 45.23], [-0.73, 1.24, 43.46], [-13.55, 2.51, 43.46], [-13.55, 5.07, 43.46], [-13.55, 3.79, 41.68], [-0.73, 5.05, 41.68], [-0.73, 2.52, 41.68], [-0.73, 1.24, 39.91], [-13.55, 2.51, 39.91], [-13.55, 5.07, 39.91], [-13.55, 3.79, 38.13], [-0.73, 5.05, 38.13], [-0.73, 2.52, 38.13], [-0.73, 1.24, 36.35], [-13.55, 2.51, 36.35], [-13.55, 5.07, 36.35], [-13.57, 3.8, 34.61], [-0.68, 4.96, 34.53], [-0.79, 2.41, 34.59], [-0.69, 1.24, 32.81], [-14.03, 2.83, 32.66], [-13.46, 0.22, 32.82], [-13.4, 3.93, 31.04], [-0.6, 4.84, 31.01], [-1.43, 2.25, 30.63]], "relaxed_positions_A": [[-11.73, 4.27, 7.19], [-10.26, 2.61, 8.05], [-11.72, 0.87, 8.68], [-10.26, 3.37, 10.14], [-11.72, 0.0, 10.9], [-10.26, 1.69, 11.63], [-11.72, 4.26, 13.08], [-10.26, 2.54, 13.83], [-11.72, 0.83, 14.58], [-10.26, 3.37, 16.03], [-11.72, 0.0, 16.78], [-10.26, 1.72, 17.53], [-11.72, 4.26, 18.98], [-10.26, 2.54, 19.73], [-11.72, 0.83, 20.47], [-10.26, 3.37, 21.93], [-11.72, 0.0, 22.67], [-10.26, 1.72, 23.42], [-11.73, 4.26, 24.89], [-10.26, 2.56, 25.61], [-11.69, 0.82, 26.44], [-10.21, 3.45, 27.77], [-11.47, 0.13, 28.64], [-10.06, 1.87, 29.22], [-8.79, 4.27, 7.19], [-7.33, 2.61, 8.05], [-8.79, 0.87, 8.68], [-7.33, 3.37, 10.14], [-8.79, 0.0, 10.9], [-7.33, 1.69, 11.63], [-8.79, 4.26, 13.08], [-7.33, 2.54, 13.83], [-8.79, 0.83, 14.58], [-7.33, 3.37, 16.03], [-8.79, 0.0, 16.78], [-7.33, 1.72, 17.53], [-8.79, 4.26, 18.98], [-7.33, 2.54, 19.73], [-8.79, 0.83, 20.47], [-7.33, 3.37, 21.93], [-8.79, 0.0, 22.67], [-7.33, 1.72, 23.42], [-8.79, 4.24, 24.86], [-7.33, 2.53, 25.61], [-8.79, 0.82, 26.34], [-7.29, 3.4, 27.77], [-8.66, 0.06, 28.48], [-7.27, 1.71, 29.16], [-5.86, 4.27, 7.19], [-4.4, 2.61, 8.05], [-5.86, 0.87, 8.68], [-4.4, 3.37, 10.14], [-5.86, 0.0, 10.9], [-4.39, 1.69, 11.63], [-5.86, 4.26, 13.08], [-4.4, 2.54, 13.83], [-5.86, 0.83, 14.58], [-4.4, 3.37, 16.03], [-5.86, 0.0, 16.78], [-4.4, 1.72, 17.53], [-5.86, 4.26, 18.98], [-4.4, 2.54, 19.73], [-5.86, 0.83, 20.47], [-4.4, 3.37, 21.93], [-5.86, 0.0, 22.67], [-4.4, 1.72, 23.42], [-5.87, 4.25, 24.85], [-4.41, 2.55, 25.59], [-5.85, 0.83, 26.33], [-4.41, 3.39, 27.81], [-5.88, 0.03, 28.53], [-4.42, 1.68, 29.23], [-2.93, 4.27, 7.19], [-1.47, 2.61, 8.05], [-2.93, 0.87, 8.68], [-1.46, 3.37, 10.14], [-2.93, 0.0, 10.9], [-1.46, 1.69, 11.63], [-2.93, 4.26, 13.08], [-1.47, 2.54, 13.83], [-2.93, 0.83, 14.58], [-1.47, 3.37, 16.03], [-2.93, 0.0, 16.78], [-1.47, 1.72, 17.53], [-2.93, 4.26, 18.98], [-1.47, 2.54, 19.73], [-2.93, 0.83, 20.47], [-1.47, 3.37, 21.93], [-2.93, 0.0, 22.67], [-1.47, 1.72, 23.42], [-2.92, 4.24, 24.85], [-1.47, 2.52, 25.62], [-2.96, 0.82, 26.34], [-1.56, 3.38, 27.79], [-3.0, 0.02, 28.53], [-1.58, 1.71, 29.17], [-0.0, 4.27, 7.19], [-13.19, 2.61, 8.05], [-14.66, 0.87, 8.68], [-13.19, 3.37, 10.14], [-14.66, 0.0, 10.9], [-13.19, 1.69, 11.63], [0.0, 4.26, 13.08], [-13.19, 2.54, 13.83], [0.0, 0.83, 14.58], [-13.19, 3.37, 16.03], [0.0, 0.0, 16.78], [-13.19, 1.72, 17.53], [0.0, 4.26, 18.98], [-13.19, 2.54, 19.73], [0.0, 0.83, 20.47], [-13.19, 3.37, 21.93], [0.0, 0.0, 22.67], [-13.19, 1.72, 23.42], [-14.65, 4.23, 24.89], [-13.17, 2.54, 25.65], [-14.67, 0.8, 26.41], [-13.19, 3.51, 27.93], [-0.28, 0.02, 28.55], [-13.27, 1.66, 29.23], [-2.52, 3.78, 48.58], [-4.36, 5.0, 48.84], [-4.36, 2.57, 48.83], [-4.36, 1.23, 47.21], [-2.52, 2.48, 47.03], [-2.52, 5.06, 47.03], [-2.53, 3.78, 45.18], [-4.36, 5.04, 45.26], [-4.36, 2.52, 45.26], [-4.36, 1.23, 43.49], [-2.53, 2.5, 43.49], [-2.53, 5.06, 43.49], [-2.53, 3.78, 41.71], [-4.36, 5.04, 41.71], [-4.36, 2.51, 41.71], [-4.36, 1.23, 39.93], [-2.53, 2.5, 39.93], [-2.53, 5.06, 39.93], [-2.53, 3.78, 38.15], [-4.36, 5.04, 38.15], [-4.36, 2.51, 38.15], [-4.36, 1.23, 36.38], [-2.53, 2.5, 36.38], [-2.53, 5.06, 36.38], [-2.53, 3.76, 34.61], [-4.34, 5.0, 34.57], [-4.37, 2.48, 34.69], [-4.35, 1.31, 32.85], [-2.71, 2.75, 32.81], [-2.44, 0.25, 32.88], [-2.52, 4.05, 31.15], [-4.37, 4.85, 31.51], [-4.42, 2.38, 30.68], [-6.19, 3.78, 48.58], [-8.02, 5.0, 48.84], [-8.02, 2.57, 48.83], [-8.02, 1.23, 47.21], [-6.19, 2.48, 47.03], [-6.19, 5.06, 47.03], [-6.19, 3.78, 45.18], [-8.02, 5.04, 45.26], [-8.02, 2.52, 45.26], [-8.02, 1.23, 43.49], [-6.19, 2.5, 43.49], [-6.19, 5.06, 43.49], [-6.19, 3.78, 41.71], [-8.02, 5.04, 41.71], [-8.02, 2.51, 41.71], [-8.02, 1.23, 39.93], [-6.19, 2.5, 39.93], [-6.19, 5.06, 39.93], [-6.19, 3.78, 38.15], [-8.02, 5.04, 38.15], [-8.02, 2.51, 38.15], [-8.02, 1.23, 36.38], [-6.19, 2.5, 36.38], [-6.19, 5.06, 36.38], [-6.16, 3.76, 34.62], [-8.07, 4.93, 34.58], [-7.97, 2.39, 34.65], [-8.04, 1.18, 32.86], [-6.1, 2.69, 32.82], [-6.24, 0.2, 32.94], [-6.2, 4.04, 31.18], [-8.12, 4.83, 31.23], [-7.37, 2.29, 30.64], [-9.85, 3.78, 48.58], [-11.69, 5.0, 48.84], [-11.69, 2.57, 48.83], [-11.68, 1.23, 47.21], [-9.85, 2.48, 47.03], [-9.85, 5.06, 47.03], [-9.85, 3.78, 45.18], [-11.68, 5.04, 45.26], [-11.69, 2.52, 45.26], [-11.69, 1.23, 43.49], [-9.85, 2.5, 43.49], [-9.85, 5.06, 43.49], [-9.85, 3.78, 41.71], [-11.69, 5.04, 41.71], [-11.69, 2.51, 41.71], [-11.69, 1.23, 39.93], [-9.85, 2.5, 39.93], [-9.85, 5.06, 39.93], [-9.85, 3.78, 38.15], [-11.69, 5.04, 38.15], [-11.69, 2.51, 38.15], [-11.69, 1.23, 36.38], [-9.85, 2.5, 36.38], [-9.85, 5.06, 36.38], [-9.85, 3.77, 34.61], [-11.7, 4.86, 34.69], [-11.69, 2.37, 34.49], [-11.67, 1.21, 32.78], [-9.46, 2.7, 32.71], [-9.95, 0.13, 32.91], [-9.96, 3.86, 31.07], [-11.6, 0.02, 30.86], [-11.67, 2.79, 31.58], [-13.52, 3.78, 48.58], [-0.69, 5.0, 48.84], [-0.69, 2.57, 48.83], [-0.69, 1.23, 47.21], [-13.52, 2.48, 47.03], [-13.52, 5.06, 47.03], [-13.52, 3.78, 45.18], [-0.69, 5.04, 45.26], [-0.69, 2.52, 45.26], [-0.69, 1.23, 43.49], [-13.52, 2.5, 43.49], [-13.52, 5.06, 43.49], [-13.52, 3.78, 41.71], [-0.69, 5.04, 41.71], [-0.69, 2.51, 41.71], [-0.69, 1.23, 39.93], [-13.52, 2.5, 39.93], [-13.52, 5.06, 39.93], [-13.52, 3.78, 38.15], [-0.69, 5.04, 38.15], [-0.69, 2.51, 38.15], [-0.69, 1.23, 36.38], [-13.52, 2.5, 36.38], [-13.52, 5.06, 36.38], [-13.54, 3.76, 34.58], [-0.64, 4.91, 34.55], [-0.74, 2.36, 34.6], [-0.6, 1.18, 32.78], [-13.93, 2.75, 32.64], [-13.4, 0.14, 32.82], [-13.34, 3.86, 30.91], [-0.57, 4.79, 31.12], [-1.44, 2.26, 30.67]], "largest_force_eV_per_A": 0.022}, "run_times": ["structure search with the learned potential PET-MAD and D3 (252 atoms): 611 s on 16 vCPUs (Intel Xeon).", "r²SCAN+rVV10 potentials and edges of a bulk crystal in our DFT code, 2 runs (3 to 6 atoms): 3 to 11 s each on 16 vCPUs (AMD EPYC).", "HSE06 band edges of a bulk crystal in our DFT code, 2 runs (3 to 6 atoms): 7 s each on 16 vCPUs (AMD EPYC, Intel Xeon).", "r²SCAN+rVV10 relaxation of a slab in our DFT code, 4 runs (120 to 252 atoms): 189 to 3,792 s each on 16 vCPUs (Intel Xeon).", "r²SCAN+rVV10 single point of a slab in our DFT code, 3 runs (120 to 252 atoms): 84 to 634 s each on 16 vCPUs (Intel Xeon)."]}